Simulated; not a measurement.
{"formula": "Ba3Sn2Sb4", "space_group": "C2/c", "property": "band gap", "method": {"name": "HSE06, without phonons or spin–orbit coupling, but for the values that name the coupling", "program": "dft", "known_error": "In our tests on 27 semiconductors to which it gave under 1 eV, HSE06 missed the measured gap by 0.2 eV on average."}, "notes": ["HSE06's band edges were sought on its k-mesh, at points where the ground state's bands lie at or near their edges, and where its own levels pointed to a narrower gap. So a place that symmetry doesn't fix is usually taken from those bands, and is only rough.", "The change that spin–orbit coupling makes to the gap is from HSE06 made self-consistent with it.", "In our tests on 16 gaps under 4 eV, HSE06 with the coupling was 0.2 eV narrower than measured on average, and it can be 1 eV narrower in an ionic crystal.", "Coordinates of k are in the reciprocal axes of the conventional cell."], "caution": "The crystal's structure or ground state is in some doubt; see the notes after the results.", "structure": {"cell": {"a": 10.497, "b": 19.162, "c": 8.295, "beta": 122.04}, "sites": [["Ba", "4e", 0, 0.0656, 0.25], ["Ba", "4e", 0, 0.3169, 0.25], ["Ba", "4e", 0, 0.5626, 0.25], ["Sn", "8f", 0.1581, 0.1754, 0.8454], ["Sb", "8f", 0.2458, 0.4428, 0.2522], ["Sb", "8f", 0.2459, 0.3053, 0.7615]], "relaxed_in": "r²SCAN+rVV10", "starting_structure": "a guess, made by putting other elements into another crystal's structure, and relaxing or resizing it with learned potentials"}, "values": {"band_gap_eV": 0.64, "gap_type": "indirect", "valence_top_at": "Γ", "conduction_bottom_at": "near k = (0.18, 0, 0.29)", "least_direct_gap_eV": 0.7, "least_direct_gap_at": "Γ", "band_gap_with_spin_orbit_eV": 0.57, "least_direct_gap_with_spin_orbit_eV": 0.63}, "ground_state": {"method": "r²SCAN+rVV10", "program": "dft", "energy_above_hull_meV_per_atom": 5, "band_gap_eV": 0.39, "band_gap_with_spin_orbit_eV": 0.35, "magnetic_order": "none"}, "notes_on_the_results": {"notes": ["The coupling changes the ground state's gap by at most a third, and on average narrows its direct gaps by under a third of the least one, so the bands are taken not to be inverted by it.", "The remaining notes are on the crystal's structure and ground state.", "Learned potentials relaxed some other structures of this formula and put them higher, and DFT didn't calculate them, so one may still be lower."]}, "run_times": {"this_property": ["HSE06 single point with band energies (18 atoms, 20 k-points, bands at 7 k-points): 44 s on 32 vCPUs (Intel Xeon).", "HSE06 single point with band energies (18 atoms, 6 k-points, bands at 8 k-points): 48 s on 16 vCPUs (Intel Xeon).", "HSE06+SOC single point with band energies (18 atoms, 20 k-points, bands at 1 k-point): 6.5 min on 32 vCPUs (Intel Xeon).", "Together these used 4.0 vCPU-hours."]}}